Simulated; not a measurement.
{"reaction": "WCl5 + HBr → WBrCl4 + HCl", "what": "Protolysis in the gas: the Br of HBr takes the place of Cl on W, and that leaves with its H.", "about": "One reaction of two uncharged molecules in the gas. The first is a precursor for atomic layer or chemical vapour deposition, a fragment of one or the product of its earlier exchanges, and the other a co-reactant, etchant, by-product or radical that it may meet. Such reactions run where doses overlap, and are only analogues of those on a surface. The reaction was listed by rule, so the same pair may react faster in another way, and its molecules may never have been made. Each is taken as a monomer, though some, such as BH3 and many of Al's, dimerise. Formulas show which atoms are joined, and no multiple bonds.", "method": {"program": "PySCF 2.15.1, in Gaussian basis sets with density fitting. Elements beyond Kr have scalar-relativistic core potentials, and lighter ones no relativity.", "search": "The learned potential OrbMol-v2 searched each molecule's shapes, conformers and spins. It sought the path from random guesses with the bonds half made, and by drawing the free molecules together, and followed each saddle down on both sides. Isomers of one complex are taken to interconvert freely.", "structures": "The lowest few forms of each molecule and the lowest path's saddles were relaxed in ωB97X-D3(BJ), in def2-TZVP with def2-SVP on C and H. So were that path's intermediates, and the reactants' complex and the deepest one where the potential binds them by over 34 kJ/mol, in one whole spin. That functional also gave the harmonic vibrations (by finite differences), the dipoles, the Mayer bond orders and the Hirshfeld charges, whose free atoms are spherical, spin-restricted Hartree–Fock ones.", "energies": "Single points on those structures in def2-TZVPD, with no counterpoise correction. ωB97M-V is the main method, and each molecule has the spin that is lowest in it. Open shells are unrestricted, and so is a singlet saddle, pair's complex or molecule with a partly filled d shell, where ωB97X-D3(BJ) finds that lower. Those states were tested for stability only in that functional, from which the others start. The d⁰ molecules of Cr, Ru and Os were tested too, unless a doubt says otherwise, but are taken as open shells only where all four functionals prefer that by 8 kJ/mol or more, since exact exchange favours it. Other singlet molecules are restricted and untested. r²SCAN has no exact exchange, and usually puts barriers too low. Spin–orbit coupling is left out, but for the levels of free O, OH and halogen atoms, which are from separate first-order PBE0 runs in our DFT code.", "CCSD(T)": "On restricted Hartree–Fock orbitals with a frozen core, in def2-TZVPP, plus MP2's change on going to def2-QZVPP. It isn't extrapolated to a complete basis. Transition metals' outer s and p shells, and the d shells of Ga to Br and In to I, are correlated in these valence bases with no counterpoise correction, which overbinds their saddles and complexes (by up to 26 kJ/mol, or 39%, in a few tests in MP2).", "thermal_terms": "Ideal gases at 1 bar, of rigid rotors with unscaled harmonic vibrations, each in one conformer. The entropy of modes under about 100 cm⁻¹ is damped by Grimme's formula. All the methods share these terms.", "rates": "Transition-state theory from the free reactants over each saddle, with Eckart's tunnelling. That is in series with their meeting, as hard spheres 5 Å across, and with the products' parting, by detailed balance with such a meeting (or for a single product, with its falling apart at kT/h). They're forward rates, in the limit of high pressure, with any complex in a steady state. An error of 10 kJ/mol changes one eightfold at 300 °C. The shared entropies' error can be tenfold too, and isn't in the spread."}, "known_errors": ["Against measurements on small molecules, ωB97M-V missed three of our five marks. Its reaction enthalpies are off by 7 kJ/mol on average (8%) in 27 cases with no transition metal, which passed, and by 20 (24%) in 14 with one, which missed. Its 16 rates of abstraction are off threefold on average, which passed. Its 12 other rates are off twentyfold, and their changes between like cases by 106%, which missed. The worst are its only two of transition metals: Ti(NMe2)4 with NH3 is ten million times too slow, for no known reason, and Fe(CO)4 with H2, which changes spin, 20,000 times too fast. Its 20 activation energies are off by 7 kJ/mol (42%), which missed. In that order CCSD(T), which lacks that Ti case, is off by 6%, 16%, elevenfold, eightfold and 21%. Four more cases have no calculated rate. Nearly all the rates are of silanes and germanes, and none is of Mo, W, Ru, Rh or Ir, nor of an exchange between centres, a silylation, an addition to an oxo or a transfer of O.", "In 47 random cases with a rate, most of them small, a separate search from other random starts gave one over ten times higher in 1 (2%), by 300,000 times, and over ten times lower in 2.", "DFT refines only the potential's lowest saddle for a stage, unless that fails. "], "molecules": {"WCl5": {"spin": "doublet", "reacting_bonds": ["W–Cl 2.30 Å, order 1.10"], "charges_e": ["W +0.51"], "dipole_D": 0.77, "symmetry_number": 6}, "HBr": {"spin": "singlet", "reacting_bonds": ["H–Br 1.42 Å, order 0.99"], "dipole_D": 0.95, "symmetry_number": 1}, "WBrCl4": {"spin": "doublet", "reacting_bonds": ["W–Br 2.38 Å, order 1.22"], "charges_e": ["W +0.48"], "dipole_D": 0.28, "symmetry_number": 2}, "HCl": {"spin": "singlet", "reacting_bonds": ["H–Cl 1.28 Å, order 0.99"], "dipole_D": 1.26, "symmetry_number": 1}}, "reaction_enthalpy_at_298_K_kJ_mol": {"ωB97M-V": -3.3, "PW6B95-D3(BJ)": -6.3, "PBE0-D3(BJ)": -5.9, "r²SCAN-D4": -3.3, "CCSD(T)": -7.8, "range": "4.5 kJ/mol, of values near zero", "signs": "agree"}, "of_which_zero_point_kJ_mol": 0.8, "reaction_entropy_at_298_K_J_mol_K": 5.5, "ωB97M-V_reaction_free_energy_at_1_bar_kJ_mol": {"100 °C": -5.3, "200 °C": -5.8, "300 °C": -6.2, "400 °C": -6.7}, "paths": [{"whole_spin": "doublet", "tries": 216, "path": "The lowest found. A lower one may exist.", "stages": [{"saddle_between": "the reactants' complex and the products' complex, by descents in DFT", "imaginary_mode_cm-1": "568i", "enthalpy_over_the_free_reactants_at_298_K_kJ_mol": {"ωB97M-V": 11.6, "PW6B95-D3(BJ)": 4.3, "PBE0-D3(BJ)": -3.5, "r²SCAN-D4": -4.6, "CCSD(T)": 6.0, "range": "16.2 kJ/mol, of values near zero", "signs": "differ"}, "of_which_zero_point_kJ_mol": -1.9, "entropy_at_298_K_J_mol_K": -146.3, "parting": ["W–Cl 2.49 Å, order 0.64", "H–Br 1.65 Å, order 0.54"], "forming": ["W–Br 2.68 Å, order 0.56", "H–Cl 1.63 Å, order 0.38"], "charge_on_the_first_reactants_atoms_e": -0.04, "spin_on_them": 0.98, "structure_Å": "W 0.00 0.00 0.00; Cl 1.47 1.62 -0.55; Cl 0.52 -0.05 2.18; Cl -1.29 -1.85 0.03; Cl -1.74 1.42 0.23; Cl 1.83 -1.56 -0.66; Br -0.22 -0.27 -2.66; H 1.01 -1.14 -2.01"}]}], "rates": {"°C": [100, 200, 300, 400], "log10_rate_constant_cm3_per_molecule_and_s": {"ωB97M-V": [-15.6, -15.0, -14.6, -14.3], "PW6B95-D3(BJ)": [-14.5, -14.2, -14.0, -13.8], "PBE0-D3(BJ)": [-13.6, -13.5, -13.3, -13.2], "r²SCAN-D4": [-13.4, -13.3, -13.2, -13.1], "CCSD(T)": [-14.8, -14.4, -14.1, -13.9], "range": [2.2, 1.7, 1.4, 1.2]}, "ωB97M-V_log10_chance_per_collision": [-6.0, -5.5, -5.2, -4.9], "ωB97M-V_limited_at_300_°C_by": "a saddle", "ωB97M-V_tunnelling_factor_at_the_highest_saddle": [1.3, 1.2, 1.1, 1.1]}, "doubts": ["An open 5d shell has strong spin–orbit coupling, which is left out, and can move these energies by tens of kJ/mol."], "run_times": ["search over shapes, conformers and spins, with the learned potential OrbMol-v2, 4 runs (2 to 6 atoms): 10 to 28 s each on 4 vCPUs (AMD EPYC).", "ωB97X-D3(BJ) relaxations and vibrations, and single points in four functionals, in PySCF, 2 runs (6 atoms): 1,793 to 5,535 s each on 16 vCPUs (AMD EPYC).", "ωB97X-D3(BJ) relaxations and vibrations, and single points in four functionals, in PySCF, 2 runs (2 atoms): 8 to 10 s each on 4 vCPUs (AMD EPYC).", "search for a reaction's path, with the learned potential OrbMol-v2, 2 runs (8 atoms): 130 to 213 s each on 16 vCPUs (AMD EPYC, Intel Xeon).", "ωB97X-D3(BJ) saddle search and vibrations, and single points in four functionals, in PySCF (8 atoms): 5,090 s on 8 vCPUs (AMD EPYC).", "CCSD(T) in a triple-zeta basis, and MP2 in that and a quadruple-zeta one, in PySCF (8 atoms): 14,550 s on 32 vCPUs (AMD EPYC).", "CCSD(T) in a triple-zeta basis, and MP2 in that and a quadruple-zeta one, in PySCF, 2 runs (6 atoms): 5,439 to 5,891 s each on 16 vCPUs (AMD EPYC).", "CCSD(T) in a triple-zeta basis, and MP2 in that and a quadruple-zeta one, in PySCF, 2 runs (2 atoms): 4 to 6 s each on 4 vCPUs (AMD EPYC)."]}